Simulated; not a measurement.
{"subject": "Diffusion of C along the Σ5 (310)[001] symmetric tilt boundary of Cu (fcc)", "series": ["Solutes and the host's own atoms diffusing along the Σ5 (310)[001] symmetric tilt boundary of Cu (fcc), in which the moving element changes", "Diffusion of C along grain boundaries of Cu (fcc), in which the boundary changes", "Diffusion of C along the Σ5 (310)[001] symmetric tilt boundary of metals, in which the host changes"], "method": "Plane-wave PAW r²SCAN, at a cutoff of 450 eV, with no spin–orbit coupling, zero-point energy, tunnelling or entropy. The periodic cell has 160 sites and one defect, 9.1 Å from its images. Its size is fixed, as are the atoms at its second boundary, 11.6 Å away. The perfect crystal's cell has 108 sites, and meshes that are about as dense. A learned potential proposed the defect's forms and the hops between them, some of several atoms at once, within about 4.5 Å of the boundary. An optimiser of ours then relaxed on r²SCAN's forces the forms that might be lowest, and the forms and saddles of the lowest routes, aiming at 0.03 eV/Å, on 4 k-points and with a Gaussian smearing of 0.25 eV. Those runs had no spin. Hops in which atoms pass from site to site in a ring round the cell were left out. Each relaxed hop was traced from end to end, in steps that move no atom by more than about 1 Å, so a short one may have no points but its ends and its top. No frequencies were calculated. Each energy is a single point on 32 k-points, with a search for lower electronic states, extrapolated from a smearing of 0.15 eV. There the program solves a few k-points and interpolates to the rest, and the search's trials take a coarser mesh. The other methods are such single points on r²SCAN's deciding structures, on 32 k-points, scaled to their own volume of Cu: PBEsol (390 eV, lengths × 0.9964) and RPBE (390 eV, lengths × 1.0269). Lengths, charges and moments are r²SCAN's. A route is a chain of hops that carries C on without end, at least partly along the named direction, and its migration barrier is its highest point over that defect's lowest form. Each activation energy counts from the lowest state in its own cell, so where the boundary binds the mover it can have a higher one than the crystal and still carry more. An activation energy adds the cost of forming that defect from the lowest state of C in the same cell, with the host's atoms taken from or given to the perfect crystal. C was made to travel only as an interstitial.", "known_errors": "In random cases without a gap, a second search, twice as hard and on another potential, changed the easiest direction's value by 0.03 eV on average (2% of the mean value), and by over 0.1 eV in 4 of 32, and the other direction's by 0.02 eV on average (1% of the mean value), and by over 0.1 eV in 3 of 32. In tests, mostly of metals' grain boundaries, a new search in a cell of about twice the area changed the easiest direction's value by 0.15 eV on average (8% of the mean value), and by over 0.1 eV in 7 of 12, and the other direction's by 0.13 eV on average (6% of the mean value), and by over 0.1 eV in 3 of 11. One ordered boundary or interface at 0 K isn't a real one, which is more disordered and has many routes.", "lab_check": "This sort missed its lab check, of activation energies in metals. Differences between guests in one metal were off by 0.41 eV, or 148% of their measured size. Differences between metals' self-diffusion were off by 0.50 eV, or 54% of their measured size. Most guests' measurements are of the triple product, which includes segregation, and were compared with the route's top over the guest in the perfect crystal. The median of three of our higher-energy boundaries stood for a polycrystal. Each was taken in its easiest direction, though a real polycrystal needs the harder ones too.", "clean_boundary": {"method": "r²SCAN", "crystal": "fcc", "sigma": 5, "disorientation_deg": 36.87, "energy_J_m2": 0.972, "excess_volume_A": 0.33, "work_of_separation_J_m2": 2.82, "roomiest_hole_radius_A": 2.03, "roomiest_hole_radius_in_the_bulk_A": 1.79, "repeat_in_coincidence_cells": 1, "found_by": "A search of 1,189 trials on interatomic potentials, ranked by the learned PET-MAD, varied the grains' slide, the boundary's number of atoms and its repeat, at the crystal's composition. r²SCAN relaxed the lowest candidates, and this is the lowest of those that ended soundly, or the simplest that ties with it."}, "in_the_perfect_crystal": [{"defect": "C on a site", "searched": {"PET-MAD": {"starts": 5, "forms": 1}, "r²SCAN": {"forms": 1}}, "forms": [{"form": "A", "C": {"neighbours_A": {"Cu": [1.89, 1.89, 1.89, 1.89, 2.04]}, "next_atom_beyond_those_A": 2.96, "Voronoi_volume_A3": 9.7, "from_the_nearest_Cu_site_A": 1.55, "Bader_charge_e": -0.89}, "over_the_lowest_form_eV": {"r²SCAN": 0.0}}], "lowest_form_over_the_lowest_state_of_C_here_eV": {"r²SCAN": 1.0, "PBEsol": 1.09, "RPBE": 0.93}}, {"defect": "C as an interstitial", "searched": {"PET-MAD": {"starts": 19, "forms": 1, "paths": 3}, "r²SCAN": {"forms": 1, "paths": 1}}, "forms": [{"form": "A", "C": {"neighbours_A": {"Cu": [1.9, 1.91, 1.91, 1.91, 1.91, 1.91]}, "next_atom_beyond_those_A": 3.13, "Voronoi_volume_A3": 6.9, "Bader_charge_e": -1.01}, "over_the_lowest_form_eV": {"r²SCAN": 0.0}}], "lowest_form_over_the_lowest_state_of_C_here_eV": {"r²SCAN": 0.0, "PBEsol": 0.0, "RPBE": 0.0}, "main_hops": [{"hop": 1, "between_forms": ["A", "A"], "atoms_that_move_A": [["C", 2.53]], "C_at_the_top": {"neighbours_A": {"Cu": [1.78, 1.78, 2.07, 2.07, 2.08, 2.08]}, "next_atom_beyond_those_A": 2.88, "Voronoi_volume_A3": 7.6, "Bader_charge_e": -0.94}, "top_over_its_two_ends_eV": {"r²SCAN": [1.16, 1.16]}, "top_over_the_lowest_form_eV": {"r²SCAN": 1.16}}], "lowest_route_in_any_direction": {"hops_in_a_repeat": 1, "repeat_A": 2.53, "highest_hop": 1, "migration_barrier_eV": {"r²SCAN": 1.16, "PBEsol": 1.2, "RPBE": 1.06}}}], "at_the_boundary": [{"defect": "C on a site", "searched": {"PET-MAD": {"starts": 25, "forms": 9}, "r²SCAN": {"forms": 1}}, "forms": [{"form": "A", "C": {"height_A": 1.62, "neighbours_A": {"Cu": [2.01, 2.02, 2.1, 2.11, 2.11, 2.15, 2.15]}, "next_atom_beyond_those_A": 3.03, "Voronoi_volume_A3": 8.6, "from_the_nearest_Cu_site_A": 0.48, "Bader_charge_e": -0.99}, "host_atoms_well_off_their_sites": 1, "over_the_lowest_form_eV": {"r²SCAN": 0.0}}], "lowest_form_over_the_lowest_state_of_C_here_eV": {"r²SCAN": 0.88, "PBEsol": 0.86, "RPBE": 0.81}}, {"defect": "C as an interstitial", "searched": {"PET-MAD": {"starts": 68, "forms": 11, "paths": 77}, "r²SCAN": {"forms": 5, "paths": 4, "further_tops_looked_at": 3}}, "forms": [{"form": "A", "C": {"height_A": 0.01, "neighbours_A": {"Cu": [1.95, 1.95, 1.97, 1.99, 1.99, 2.17, 2.18]}, "next_atom_beyond_those_A": 3.4, "Voronoi_volume_A3": 7.5, "Bader_charge_e": -1.05}, "over_the_lowest_form_eV": {"r²SCAN": 0.0}}, {"form": "B", "C": {"height_A": 0.0, "neighbours_A": {"Cu": [2.05, 2.07, 2.07, 2.11, 2.11, 2.11, 2.12]}, "next_atom_beyond_those_A": 2.66, "Voronoi_volume_A3": 8.2, "Bader_charge_e": -0.99}, "over_the_lowest_form_eV": {"r²SCAN": 0.2}}, {"form": "C", "C": {"height_A": 1.44, "neighbours_A": {"Cu": [1.93, 1.97, 1.99, 1.99, 2.01]}, "next_atom_beyond_those_A": 2.54, "Voronoi_volume_A3": 8.3, "Bader_charge_e": -0.96}, "over_the_lowest_form_eV": {"r²SCAN": 0.5}}, {"form": "D", "C": {"height_A": 0.01, "neighbours_A": {"Cu": [1.91, 1.95, 1.95, 2.13, 2.14, 2.14, 2.15]}, "next_atom_beyond_those_A": 3.14, "Voronoi_volume_A3": 8.1, "Bader_charge_e": -0.98}, "host_atoms_well_off_their_sites": 1, "over_the_lowest_form_eV": {"r²SCAN": 0.62}}, {"form": "E", "C": {"height_A": 0.02, "neighbours_A": {"Cu": [1.89, 1.89, 1.89, 1.93, 1.94]}, "next_atom_beyond_those_A": 2.88, "Voronoi_volume_A3": 8.4, "Bader_charge_e": -0.9}, "over_the_lowest_form_eV": {"r²SCAN": 0.81}}], "lowest_form_over_the_lowest_state_of_C_here_eV": {"r²SCAN": 0.0, "PBEsol": 0.0, "RPBE": 0.0}, "main_hops": [{"hop": 1, "between_forms": ["B", "D"], "atoms_that_move_A": [["C", 2.06], ["Cu", 0.98]], "C_at_the_top": {"height_A": 0.01, "neighbours_A": {"Cu": [1.91, 1.91, 1.91, 1.95, 1.95]}, "next_atom_beyond_those_A": 2.85, "Voronoi_volume_A3": 8.9, "Bader_charge_e": -0.88}, "top_over_its_two_ends_eV": {"r²SCAN": [0.57, 0.14]}, "top_over_the_lowest_form_eV": {"r²SCAN": 0.76}}, {"hop": 2, "between_forms": ["B", "C"], "atoms_that_move_A": [["C", 2.89]], "C_at_the_top": {"height_A": 1.07, "neighbours_A": {"Cu": [1.87, 1.88, 1.92, 1.99]}, "next_atom_beyond_those_A": 2.31, "Voronoi_volume_A3": 9.0, "Bader_charge_e": -0.89}, "top_over_its_two_ends_eV": {"r²SCAN": [0.66, 0.36]}, "top_over_the_lowest_form_eV": {"r²SCAN": 0.86}}, {"hop": 3, "between_forms": ["C", "E"], "atoms_that_move_A": [["C", 1.71]], "C_at_the_top": {"height_A": 0.48, "neighbours_A": {"Cu": [1.86, 1.86, 1.94, 1.95]}, "next_atom_beyond_those_A": 2.32, "Voronoi_volume_A3": 8.3, "Bader_charge_e": -0.94}, "top_over_its_two_ends_eV": {"r²SCAN": [0.39, 0.09]}, "top_over_the_lowest_form_eV": {"r²SCAN": 0.9}}, {"hop": 4, "between_forms": ["B", "E"], "atoms_that_move_A": [["C", 2.27]], "C_at_the_top": {"height_A": 0.0, "neighbours_A": {"Cu": [1.84, 1.84, 1.91, 1.91]}, "next_atom_beyond_those_A": 2.33, "Voronoi_volume_A3": 8.6, "Bader_charge_e": -0.9}, "top_over_its_two_ends_eV": {"r²SCAN": [0.95, 0.34]}, "top_over_the_lowest_form_eV": {"r²SCAN": 1.15}}], "lowest_route_along_[001]": {"hops_in_a_repeat": 2, "repeat_A": {"[001]": 3.58, "[1-30]": 0.0}, "highest_hop": 1, "migration_barrier_eV": {"r²SCAN": 0.76, "PBEsol": 0.77, "RPBE": 0.63}}, "lowest_route_along_[1-30]": {"hops_in_a_repeat": 3, "repeat_A": {"[001]": 0.0, "[1-30]": 5.65}, "highest_hop": 4, "migration_barrier_eV": {"r²SCAN": 1.15, "PBEsol": 1.14, "RPBE": 0.97}}}], "result": {"in the perfect crystal": {"carried_in_r²SCAN_by": "C as an interstitial", "activation_energy_eV": {"r²SCAN": 1.16, "PBEsol": 1.2, "RPBE": 1.06}}, "along [001]": {"carried_in_r²SCAN_by": "C as an interstitial", "activation_energy_eV": {"r²SCAN": 0.76, "PBEsol": 0.77, "RPBE": 0.63}}, "along [1-30]": {"carried_in_r²SCAN_by": "C as an interstitial", "activation_energy_eV": {"r²SCAN": 1.15, "PBEsol": 1.14, "RPBE": 0.97}}, "segregation_energy_eV_negative_if_bound": {"r²SCAN": -0.96, "PBEsol": -0.95, "RPBE": -0.72}, "easiest_top_over_the_lowest_state_in_the_perfect_crystal_eV": {"r²SCAN": -0.2, "PBEsol": -0.18, "RPBE": -0.09}, "easiest_direction_less_the_perfect_crystal_eV": {"r²SCAN": -0.4, "PBEsol": -0.43, "RPBE": -0.42}, "agreement": "The methods agree on the sign. In r²SCAN, PBEsol and RPBE the activation energy is lower along the boundary. They span 0.03 eV, or 7% of the largest.", "with_the_segregation_energy_counted": {"about": "That difference plus the segregation energy is the change in the activation energy of the flux of C, while it's dilute and in equilibrium with the perfect crystal. A strongly bound one soon fills its sites, and then gains less.", "easiest_direction_less_the_perfect_crystal_eV": {"r²SCAN": -1.36, "PBEsol": -1.38, "RPBE": -1.15}, "agreement": "The methods agree on the sign. In r²SCAN, PBEsol and RPBE that flux has a lower activation energy along the boundary. They span 0.23 eV, or 17% of the largest."}, "log10_rates": {"about": "The common logarithm of (kT/h) exp(−E/kT), per second, with that activation energy as E. The prefactor is assumed, and entropies and correlation are left out, so it may be off by a few powers of ten.", "at_100_C": {"easiest direction": {"r²SCAN": 2.6, "PBEsol": 2.5, "RPBE": 4.4, "spread": 1.9}, "perfect crystal": {"r²SCAN": -2.8, "PBEsol": -3.3, "RPBE": -1.4, "spread": 1.9}}, "at_400_C": {"easiest direction": {"r²SCAN": 7.5, "PBEsol": 7.4, "RPBE": 8.4, "spread": 1.0}, "perfect crystal": {"r²SCAN": 4.5, "PBEsol": 4.2, "RPBE": 5.2, "spread": 1.0}}}}, "structures": {"of": "C as an interstitial, at the boundary, relaxed in r²SCAN", "cell_A": [[7.1513, 5.6536, 0.0], [-7.1513, 5.6536, 0.0], [0.0, 0.0, 23.2678]], "boundary_at_z_A": 11.63, "symbols": "Cu Cu Cu Cu Cu Cu Cu Cu Cu Cu Cu Cu Cu Cu Cu Cu Cu Cu Cu Cu Cu Cu Cu Cu Cu Cu Cu Cu Cu Cu Cu Cu Cu Cu Cu Cu Cu Cu Cu Cu Cu Cu Cu Cu Cu Cu Cu Cu Cu Cu Cu Cu Cu Cu Cu Cu Cu Cu Cu Cu Cu Cu Cu Cu Cu Cu Cu Cu Cu Cu Cu Cu Cu Cu Cu Cu Cu Cu Cu Cu Cu Cu Cu Cu Cu Cu Cu Cu Cu Cu Cu Cu Cu Cu Cu Cu Cu Cu Cu Cu Cu Cu Cu Cu Cu Cu Cu Cu Cu Cu Cu Cu Cu Cu Cu Cu Cu Cu Cu Cu Cu Cu Cu Cu Cu Cu Cu Cu Cu Cu Cu Cu Cu Cu Cu Cu Cu Cu Cu Cu Cu Cu Cu Cu Cu Cu Cu Cu Cu Cu Cu Cu Cu Cu Cu Cu Cu Cu Cu Cu C", "lowest_form_A": [[-0.89, 10.37, 0.0], [-2.68, 6.55, 0.0], [-2.68, 8.78, 1.15], [-0.89, 7.06, 1.56], [-0.89, 7.06, 21.7], [-2.68, 8.78, 22.12], [2.68, 4.71, 0.0], [0.89, 0.9, 0.0], [0.89, 3.13, 1.15], [2.68, 1.4, 1.56], [2.68, 1.4, 21.7], [0.89, 3.13, 22.12], [2.68, 10.37, 0.0], [0.89, 6.55, 0.0], [0.89, 8.78, 1.15], [2.68, 7.06, 1.56], [2.68, 7.06, 21.7], [0.89, 8.78, 22.12], [6.26, 10.37, 0.0], [4.47, 6.55, 0.0], [4.47, 8.78, 1.15], [6.26, 7.06, 1.56], [6.26, 7.06, 21.7], [4.47, 8.78, 22.12], [-2.68, 11.01, 2.1], [-0.89, 9.35, 2.7], [-2.68, 7.61, 3.29], [-0.89, 5.93, 3.82], [-2.68, 9.89, 4.38], [-0.89, 8.2, 4.97], [-2.68, 6.5, 5.53], [-0.88, 10.46, 6.08], [-2.68, 8.77, 6.64], [-0.89, 7.06, 7.23], [-2.67, 11.03, 7.78], [-0.89, 9.35, 8.33], [-2.67, 7.63, 8.89], [-0.89, 5.95, 9.53], [-2.68, 9.92, 10.04], [-0.88, 8.18, 10.47], [-2.52, 6.57, 11.62], [-0.92, 10.37, 11.63], [-0.89, 8.18, 12.79], [-2.68, 9.93, 13.22], [-0.9, 5.94, 13.74], [-2.67, 7.63, 14.38], [-0.89, 9.35, 14.94], [-2.68, 11.03, 15.49], [-0.89, 7.06, 16.04], [-2.68, 8.77, 16.63], [-0.89, 10.46, 17.19], [-2.68, 6.49, 17.73], [-0.89, 8.2, 18.3], [-2.68, 9.9, 18.89], [-0.9, 5.93, 19.44], [-2.68, 7.61, 19.98], [-0.89, 9.35, 20.57], [-2.68, 11.01, 21.17], [0.89, 5.36, 2.1], [2.68, 3.7, 2.7], [0.9, 1.96, 3.29], [2.68, 0.28, 3.83], [0.89, 4.24, 4.38], [2.68, 2.54, 4.97], [0.9, 0.84, 5.53], [2.68, 4.81, 6.08], [0.9, 3.11, 6.64], [2.69, 1.4, 7.24], [0.89, 5.37, 7.78], [2.69, 3.7, 8.31], [0.89, 1.98, 8.89], [2.69, 0.31, 9.56], [0.9, 4.27, 10.04], [2.68, 2.58, 10.46], [0.74, 0.91, 11.64], [2.68, 4.82, 11.63], [2.68, 2.58, 12.81], [0.9, 4.27, 13.22], [2.68, 0.31, 13.7], [0.89, 1.98, 14.38], [2.68, 3.7, 14.96], [0.89, 5.37, 15.49], [2.68, 1.4, 16.03], [0.89, 3.11, 16.63], [2.68, 4.81, 17.19], [0.9, 0.84, 17.74], [2.68, 2.54, 18.3], [0.89, 4.24, 18.89], [2.68, 0.28, 19.44], [0.9, 1.96, 19.98], [2.68, 3.7, 20.56], [0.9, 5.36, 21.17], [0.9, 11.01, 2.1], [2.68, 9.35, 2.7], [0.89, 7.61, 3.29], [2.68, 5.93, 3.82], [0.9, 9.9, 4.39], [2.68, 8.19, 4.97], [0.89, 6.5, 5.53], [2.68, 10.46, 6.09], [0.9, 8.76, 6.65], [2.69, 7.06, 7.23], [0.9, 11.03, 7.8], [2.69, 9.35, 8.35], [0.9, 7.6, 8.91], [2.69, 5.94, 9.5], [0.89, 9.87, 10.05], [2.69, 8.13, 10.48], [0.85, 6.6, 11.64], [2.69, 10.32, 11.63], [2.68, 8.13, 12.78], [0.88, 9.86, 13.21], [2.68, 5.93, 13.77], [0.9, 7.6, 14.36], [2.68, 9.35, 14.92], [0.9, 11.03, 15.47], [2.68, 7.06, 16.04], [0.9, 8.76, 16.61], [2.68, 10.46, 17.18], [0.9, 6.5, 17.74], [2.68, 8.2, 18.3], [0.9, 9.9, 18.88], [2.68, 5.94, 19.44], [0.9, 7.61, 19.98], [2.68, 9.35, 20.56], [0.9, 11.01, 21.17], [4.47, 11.01, 2.1], [6.26, 9.35, 2.7], [4.47, 7.61, 3.28], [6.26, 5.93, 3.82], [4.47, 9.9, 4.39], [6.26, 8.2, 4.96], [4.47, 6.5, 5.53], [6.26, 10.46, 6.08], [4.47, 8.76, 6.65], [6.26, 7.06, 7.23], [4.47, 11.03, 7.8], [6.26, 9.36, 8.33], [4.47, 7.6, 8.91], [6.27, 5.94, 9.53], [4.49, 9.87, 10.05], [6.26, 8.18, 10.47], [4.52, 6.6, 11.63], [6.29, 10.37, 11.63], [6.26, 8.18, 12.79], [4.49, 9.87, 13.22], [6.26, 5.94, 13.74], [4.47, 7.6, 14.36], [6.26, 9.35, 14.94], [4.46, 11.03, 15.46], [6.26, 7.06, 16.04], [4.47, 8.76, 16.61], [6.25, 10.46, 17.19], [4.47, 6.5, 17.74], [6.26, 8.19, 18.3], [4.47, 9.9, 18.88], [6.26, 5.93, 19.45], [4.47, 7.61, 19.98], [6.26, 9.35, 20.57], [4.47, 11.01, 21.17], [-4.46, 6.64, 11.64]], "top_of_the_easiest_route_A": [[-0.89, 10.37, 0.0], [-2.68, 6.55, 0.0], [-2.68, 8.78, 1.15], [-0.89, 7.06, 1.56], [-0.89, 7.06, 21.7], [-2.68, 8.78, 22.12], [2.68, 4.71, 0.0], [0.89, 0.9, 0.0], [0.89, 3.13, 1.15], [2.68, 1.4, 1.56], [2.68, 1.4, 21.7], [0.89, 3.13, 22.12], [2.68, 10.37, 0.0], [0.89, 6.55, 0.0], [0.89, 8.78, 1.15], [2.68, 7.06, 1.56], [2.68, 7.06, 21.7], [0.89, 8.78, 22.12], [6.26, 10.37, 0.0], [4.47, 6.55, 0.0], [4.47, 8.78, 1.15], [6.26, 7.06, 1.56], [6.26, 7.06, 21.7], [4.47, 8.78, 22.12], [-2.68, 11.01, 2.09], [-0.89, 9.35, 2.7], [-2.68, 7.61, 3.28], [-0.9, 5.93, 3.82], [-2.68, 9.9, 4.38], [-0.9, 8.2, 4.95], [-2.69, 6.49, 5.53], [-0.88, 10.46, 6.07], [-2.68, 8.76, 6.62], [-0.9, 7.06, 7.21], [-2.65, 11.03, 7.76], [-0.93, 9.36, 8.34], [-2.7, 7.59, 8.86], [-0.91, 5.96, 9.52], [-2.78, 9.99, 10.1], [-1.04, 8.22, 10.47], [-2.68, 6.53, 11.65], [-0.93, 10.4, 11.63], [-1.03, 8.22, 12.8], [-2.77, 9.99, 13.17], [-0.9, 5.96, 13.74], [-2.7, 7.59, 14.4], [-0.93, 9.36, 14.93], [-2.65, 11.03, 15.51], [-0.9, 7.06, 16.05], [-2.68, 8.76, 16.64], [-0.88, 10.46, 17.19], [-2.68, 6.49, 17.74], [-0.9, 8.2, 18.31], [-2.68, 9.9, 18.89], [-0.9, 5.93, 19.45], [-2.68, 7.61, 19.98], [-0.89, 9.35, 20.57], [-2.68, 11.01, 21.17], [0.89, 5.36, 2.09], [2.68, 3.7, 2.7], [0.9, 1.96, 3.28], [2.68, 0.27, 3.82], [0.9, 4.24, 4.38], [2.68, 2.54, 4.96], [0.9, 0.83, 5.53], [2.69, 4.82, 6.07], [0.9, 3.11, 6.63], [2.68, 1.38, 7.21], [0.88, 5.38, 7.76], [2.69, 3.68, 8.29], [0.92, 1.94, 8.88], [2.69, 0.23, 9.51], [0.98, 4.31, 10.09], [2.72, 2.44, 10.45], [0.87, 0.83, 11.63], [2.7, 5.56, 11.64], [2.72, 2.44, 12.81], [0.99, 4.31, 13.18], [2.7, 0.23, 13.75], [0.93, 1.94, 14.39], [2.69, 3.68, 14.98], [0.88, 5.38, 15.5], [2.68, 1.38, 16.05], [0.9, 3.11, 16.64], [2.68, 4.82, 17.19], [0.9, 0.83, 17.74], [2.68, 2.54, 18.31], [0.9, 4.24, 18.89], [2.68, 0.28, 19.44], [0.9, 1.96, 19.98], [2.68, 3.7, 20.57], [0.89, 5.36, 21.17], [0.9, 11.01, 2.1], [2.68, 9.35, 2.69], [0.89, 7.61, 3.28], [2.69, 5.94, 3.82], [0.9, 9.89, 4.38], [2.68, 8.2, 4.95], [0.89, 6.5, 5.51], [2.68, 10.44, 6.09], [0.88, 8.76, 6.66], [2.69, 7.09, 7.17], [0.89, 11.0, 7.8], [2.69, 9.31, 8.35], [0.85, 7.62, 8.93], [2.7, 5.98, 9.31], [0.88, 9.86, 10.09], [2.7, 8.09, 10.49], [0.64, 6.85, 11.63], [2.69, 10.35, 11.63], [2.7, 8.09, 12.78], [0.89, 9.86, 13.18], [2.7, 5.99, 13.96], [0.85, 7.62, 14.34], [2.69, 9.31, 14.92], [0.9, 11.0, 15.46], [2.68, 7.1, 16.1], [0.88, 8.76, 16.61], [2.68, 10.44, 17.18], [0.89, 6.5, 17.75], [2.68, 8.2, 18.32], [0.9, 9.89, 18.89], [2.68, 5.94, 19.45], [0.89, 7.61, 19.99], [2.68, 9.35, 20.58], [0.9, 11.01, 21.17], [4.47, 11.01, 2.1], [6.26, 9.35, 2.7], [4.47, 7.61, 3.28], [6.27, 5.93, 3.82], [4.47, 9.89, 4.38], [6.27, 8.2, 4.96], [4.49, 6.5, 5.51], [6.26, 10.46, 6.07], [4.49, 8.76, 6.65], [6.28, 7.06, 7.22], [4.47, 11.0, 7.79], [6.3, 9.36, 8.34], [4.52, 7.62, 8.91], [6.28, 5.95, 9.54], [4.49, 9.86, 10.07], [6.37, 8.22, 10.47], [4.74, 6.78, 11.63], [6.28, 10.43, 11.63], [6.37, 8.22, 12.8], [4.49, 9.86, 13.19], [6.28, 5.95, 13.73], [4.53, 7.62, 14.35], [6.3, 9.36, 14.93], [4.48, 11.0, 15.47], [6.28, 7.06, 16.05], [4.49, 8.76, 16.62], [6.26, 10.46, 17.2], [4.49, 6.5, 17.75], [6.27, 8.2, 18.31], [4.47, 9.89, 18.89], [6.27, 5.93, 19.45], [4.47, 7.61, 19.99], [6.26, 9.35, 20.57], [4.47, 11.01, 21.17], [2.04, 3.77, 11.63]]}, "run_times": ["search for forms and paths on the learned potential PET-MAD, 10 runs (108 to 161 atoms): 2 to 241 s each on 8 vCPUs (AMD EPYC, Intel Xeon).", "search for forms and paths on the learned potential PET-MAD (161 atoms): 869 s on 16 vCPUs (AMD EPYC).", "r²SCAN relaxations of forms, paths and saddles in the DFT code, 4 runs (108 to 160 atoms): 204 to 756 s each on 8 vCPUs (AMD EPYC, Intel Xeon).", "r²SCAN single point, with a search for lower electronic states, in the DFT code, 13 runs (108 to 161 atoms): 36 to 63 s each on one H100.", "PBEsol stresses of the perfect crystal, for its lattice, in the DFT code (1 atoms): 4 s on 16 vCPUs (AMD EPYC).", "PBEsol single point, with a search for lower electronic states, in the DFT code (160 atoms): 670 s on 16 vCPUs (Intel Xeon 6975P-C).", "RPBE stresses of the perfect crystal, for its lattice, in the DFT code (1 atoms): 5 s on 16 vCPUs (AMD EPYC).", "RPBE single point, with a search for lower electronic states, in the DFT code (160 atoms): 701 s on 16 vCPUs (Intel Xeon 6975P-C).", "r²SCAN relaxations of forms, paths and saddles in the DFT code, 9 runs (161 atoms): 126 to 1,107 s each on 16 vCPUs (AMD EPYC, Intel Xeon).", "PBEsol single point, with a search for lower electronic states, in the DFT code, 3 runs (161 atoms): 29 s each on one H100.", "RPBE single point, with a search for lower electronic states, in the DFT code, 3 runs (161 atoms): 28 to 36 s each on one H100.", "r²SCAN single point, with a search for lower electronic states, in the DFT code, 2 runs (108 to 160 atoms): 371 to 796 s each on 16 vCPUs (AMD EPYC).", "PBEsol single point, with a search for lower electronic states, in the DFT code (160 atoms): 28 s on one H200.", "RPBE single point, with a search for lower electronic states, in the DFT code (160 atoms): 28 s on one H200.", "PBEsol single point, with a search for lower electronic states, in the DFT code, 4 runs (108 to 109 atoms): 364 to 705 s each on 8 vCPUs (AMD EPYC, AMD EPYC 9755, Intel Xeon).", "RPBE single point, with a search for lower electronic states, in the DFT code, 4 runs (108 to 109 atoms): 389 to 786 s each on 8 vCPUs (AMD EPYC, AMD EPYC 9755)."]}